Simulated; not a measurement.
{"series": "Reactions of TaI5 in the gas: exchange at Ta–I", "what_changes": "the other molecule", "about": "These values are gathered from the members' own records, and the series may have further members that aren't given here. A pair of members is compared in the methods that have both. The methods disagree on it if two put it in opposite orders, each by more than any stated margin, and it's otherwise too close to tell if one is within that margin. Signs are counted likewise. A percentage is null where the mean size is within the margin. Agreement between methods doesn't show that they're right.", "quantities": [{"quantity": "the reaction's enthalpy at 298 K, in kJ/mol", "methods_and_checks": ["Single points in def2-TZVPD in PySCF, on ωB97X-D3(BJ) structures (or in a few cases ωB97X-V's) that the learned potential OrbMol-v2 proposed, with harmonic thermal terms. Each is one reaction of free molecules in the gas, which was listed by rule, and the pair may react faster in another way. Against measurements on small molecules, ωB97M-V missed three of our five marks. Its reaction enthalpies are off by 7 kJ/mol on average (8%) in 27 cases with no transition metal, which passed, and by 20 (24%) in 14 with one, which missed. Its 16 rates of abstraction are off threefold on average, which passed. Its 12 other rates are off twentyfold, and their changes between like cases by 106%, which missed. The worst are its only two of transition metals: Ti(NMe2)4 with NH3 is ten million times too slow, for no known reason, and Fe(CO)4 with H2, which changes spin, 20,000 times too fast. Its 20 activation energies are off by 7 kJ/mol (42%), which missed. In that order CCSD(T), which lacks that Ti case, is off by 6%, 16%, elevenfold, eightfold and 21%. Four more cases have no calculated rate. Nearly all the rates are of silanes and germanes, and none is of Mo, W, Ru, Rh or Ir, nor of an exchange between centres, a silylation, an addition to an oxo or a transfer of O."], "members": [{"member": "TaI5 + (CH3)2NNH2 → Ta(CH3N(CH3)NH)I4 + HI", "note": "Its own record has doubts.", "ωB97M-V": -56.9, "PW6B95-D3(BJ)": -35.0, "PBE0-D3(BJ)": -36.7, "r²SCAN-D4": -33.4}, {"member": "TaI5 + (CH3)3CNH2 → Ta((CH3)3CNH)I4 + HI", "ωB97M-V": -10.1, "PW6B95-D3(BJ)": 7.4, "PBE0-D3(BJ)": 4.8, "r²SCAN-D4": 4.9}, {"member": "TaI5 + Al(C2H5)3 → Ta(C2H5)I4 + Al(C2H5)2I", "note": "Its own record has doubts.", "ωB97M-V": -58.1, "PW6B95-D3(BJ)": -45.1, "PBE0-D3(BJ)": -49.1, "r²SCAN-D4": -48.9}, {"member": "TaI5 + Al(CH3)2Cl → TaClI4 + Al(CH3)2I", "ωB97M-V": -6.2, "PW6B95-D3(BJ)": 1.7, "PBE0-D3(BJ)": -2.4, "r²SCAN-D4": -6.0}, {"member": "TaI5 + Al(CH3)3 → Ta(CH3)I4 + Al(CH3)2I", "note": "Its own record has doubts.", "ωB97M-V": -41.2, "PW6B95-D3(BJ)": -25.7, "PBE0-D3(BJ)": -32.0, "r²SCAN-D4": -33.8}, {"member": "TaI5 + Al(N(CH3)2)3 → Ta(N(CH3)2)I4 + Al(N(CH3)2)2I", "note": "Its own record has doubts.", "ωB97M-V": -90.0, "PW6B95-D3(BJ)": -74.3, "PBE0-D3(BJ)": -82.5, "r²SCAN-D4": -79.4}, {"member": "TaI5 + AlCl3 → TaClI4 + AlCl2I", "ωB97M-V": -7.3, "PW6B95-D3(BJ)": -0.4, "PBE0-D3(BJ)": -3.8, "r²SCAN-D4": -6.8}, {"member": "TaI5 + AlH(CH3)2 → TaHI4 + Al(CH3)2I", "ωB97M-V": -71.8, "PW6B95-D3(BJ)": -54.5, "PBE0-D3(BJ)": -63.7, "r²SCAN-D4": -66.7}, {"member": "TaI5 + AlH3 → TaHI4 + AlH2I", "note": "Its own record has doubts.", "ωB97M-V": -62.2, "PW6B95-D3(BJ)": -45.7, "PBE0-D3(BJ)": -54.4, "r²SCAN-D4": -58.2}, {"member": "TaI5 + BCl3 → TaClI4 + BCl2I", "ωB97M-V": 9.5, "PW6B95-D3(BJ)": 16.8, "PBE0-D3(BJ)": 14.1, "r²SCAN-D4": 8.1}, {"member": "TaI5 + BH3 → TaHI4 + BH2I", "note": "Its own record has doubts.", "ωB97M-V": 15.9, "PW6B95-D3(BJ)": 30.1, "PBE0-D3(BJ)": 20.6, "r²SCAN-D4": 17.4}, {"member": "TaI5 + CH3CH(CH3)OH → Ta(CH3CH(CH3)O)I4 + HI", "note": "Its own record has doubts.", "ωB97M-V": -74.2, "PW6B95-D3(BJ)": -52.7, "PBE0-D3(BJ)": -53.7, "r²SCAN-D4": -65.1}, {"member": "TaI5 + CH3CH2OH → Ta(CH3CH2O)I4 + HI", "ωB97M-V": -70.1, "PW6B95-D3(BJ)": -49.0, "PBE0-D3(BJ)": -49.6, "r²SCAN-D4": -62.4}, {"member": "TaI5 + CH3OH → Ta(CH3O)I4 + HI", "ωB97M-V": -67.0, "PW6B95-D3(BJ)": -45.6, "PBE0-D3(BJ)": -46.2, "r²SCAN-D4": -60.7}, {"member": "TaI5 + CH3SH → Ta(CH3S)I4 + HI", "ωB97M-V": 5.5, "PW6B95-D3(BJ)": 9.7, "PBE0-D3(BJ)": 7.2, "r²SCAN-D4": 3.9}, {"member": "TaI5 + GeH4 → TaHI4 + GeH3I", "ωB97M-V": 12.9, "PW6B95-D3(BJ)": 29.4, "PBE0-D3(BJ)": 21.5, "r²SCAN-D4": 21.4}, {"member": "TaI5 + H2O2 → Ta(OOH)I4 + HI", "ωB97M-V": -44.1, "PW6B95-D3(BJ)": -26.2, "PBE0-D3(BJ)": -23.1, "r²SCAN-D4": -46.8}, {"member": "TaI5 + HBr → TaBrI4 + HI", "ωB97M-V": -16.6, "PW6B95-D3(BJ)": -10.6, "PBE0-D3(BJ)": -11.0, "r²SCAN-D4": -16.0}, {"member": "TaI5 + HCOOH → Ta(HCOO)I4 + HI", "ωB97M-V": -33.3, "PW6B95-D3(BJ)": -16.7, "PBE0-D3(BJ)": -10.7, "r²SCAN-D4": -29.9}, {"member": "TaI5 + HCl → TaClI4 + HI", "ωB97M-V": -20.8, "PW6B95-D3(BJ)": -10.9, "PBE0-D3(BJ)": -11.7, "r²SCAN-D4": -20.4}, {"member": "TaI5 + HN(CH3)2 → Ta(N(CH3)2)I4 + HI", "note": "Its own record has doubts.", "ωB97M-V": -22.9, "PW6B95-D3(BJ)": -3.6, "PBE0-D3(BJ)": -7.2, "r²SCAN-D4": -11.3}, {"member": "TaI5 + N2H4 → Ta(NH2NH)I4 + HI", "note": "Its own record has doubts.", "ωB97M-V": -61.1, "PW6B95-D3(BJ)": -40.8, "PBE0-D3(BJ)": -42.7, "r²SCAN-D4": -46.1}, {"member": "TaI5 + PH3 → Ta(PH2)I4 + HI", "ωB97M-V": 63.2, "PW6B95-D3(BJ)": 67.7, "PBE0-D3(BJ)": 61.0, "r²SCAN-D4": 63.0}, {"member": "TaI5 + Si2Cl6 → Ta(SiCl3)I4 + SiCl3I", "note": "Its own record has doubts.", "ωB97M-V": 19.7, "PW6B95-D3(BJ)": 22.0, "PBE0-D3(BJ)": 30.1, "r²SCAN-D4": 38.9}, {"member": "TaI5 + Si2H6 → Ta(SiH3)I4 + SiH3I", "ωB97M-V": 12.9, "PW6B95-D3(BJ)": 26.7, "PBE0-D3(BJ)": 24.1, "r²SCAN-D4": 29.2}, {"member": "TaI5 + Si2H6 → TaHI4 + SiH3SiH2I", "ωB97M-V": 9.0, "PW6B95-D3(BJ)": 25.9, "PBE0-D3(BJ)": 16.7, "r²SCAN-D4": 16.9}, {"member": "TaI5 + SiCl4 → TaClI4 + SiCl3I", "ωB97M-V": 1.1, "PW6B95-D3(BJ)": 7.0, "PBE0-D3(BJ)": 3.9, "r²SCAN-D4": 1.0}, {"member": "TaI5 + SiH(CH3)3 → TaHI4 + SiI(CH3)3", "ωB97M-V": -12.2, "PW6B95-D3(BJ)": 7.3, "PBE0-D3(BJ)": -3.5, "r²SCAN-D4": -3.6}, {"member": "TaI5 + SiH2Cl2 → Ta(SiHCl2)I4 + HI", "note": "Its own record has doubts.", "ωB97M-V": 83.1, "PW6B95-D3(BJ)": 84.3, "PBE0-D3(BJ)": 85.3, "r²SCAN-D4": 98.0}, {"member": "TaI5 + SiH2Cl2 → TaClI4 + SiH2ClI", "ωB97M-V": -2.0, "PW6B95-D3(BJ)": 4.9, "PBE0-D3(BJ)": 1.0, "r²SCAN-D4": -3.0}, {"member": "TaI5 + SiH2Cl2 → TaHI4 + SiHCl2I", "ωB97M-V": 12.9, "PW6B95-D3(BJ)": 29.7, "PBE0-D3(BJ)": 20.5, "r²SCAN-D4": 19.3}, {"member": "TaI5 + SiH3N(CH3)2 → Ta(N(CH3)2)I4 + SiH3I", "ωB97M-V": -48.9, "PW6B95-D3(BJ)": -34.5, "PBE0-D3(BJ)": -41.5, "r²SCAN-D4": -41.6}, {"member": "TaI5 + SiH4 → Ta(SiH3)I4 + HI", "ωB97M-V": 92.1, "PW6B95-D3(BJ)": 102.4, "PBE0-D3(BJ)": 94.2, "r²SCAN-D4": 102.7}, {"member": "TaI5 + SiHCl3 → Ta(SiCl3)I4 + HI", "note": "Its own record has doubts.", "ωB97M-V": 92.8, "PW6B95-D3(BJ)": 91.2, "PBE0-D3(BJ)": 93.4, "r²SCAN-D4": 106.8}, {"member": "TaI5 + TiCl4 → TaClI4 + TiCl3I", "note": "Its own record has doubts.", "ωB97M-V": -6.3, "PW6B95-D3(BJ)": -3.2, "PBE0-D3(BJ)": -4.2, "r²SCAN-D4": -9.6}, {"member": "TaI5 + Zn(C2H5)2 → Ta(C2H5)I4 + Zn(C2H5)I", "ωB97M-V": -74.2, "PW6B95-D3(BJ)": -60.9, "PBE0-D3(BJ)": -64.0, "r²SCAN-D4": -62.7}], "agreement": {"margin": 4.0, "all methods": {"on_each_member's_sign": {"agree": 27, "disagree": 2, "too_close_to_tell": 7}, "on_each_pair's_order": {"agree": 550, "disagree": 16, "too_close_to_tell": 64}}, "PW6B95-D3(BJ) against ωB97M-V": {"on_each_member's_sign": {"agree": 28, "disagree": 2, "too_close_to_tell": 6}, "on_each_pair's_order": {"agree": 569, "disagree": 7, "too_close_to_tell": 54}, "mean_difference": 12.7, "mean_absolute_difference_as_percent_of_the_mean_size": 33.1, "mean_absolute_difference_in_changes_between_members_as_percent_of_their_mean_size": 14.3}, "PBE0-D3(BJ) against ωB97M-V": {"on_each_member's_sign": {"agree": 30, "disagree": 1, "too_close_to_tell": 5}, "on_each_pair's_order": {"agree": 570, "disagree": 3, "too_close_to_tell": 57}, "mean_difference": 9.21, "mean_absolute_difference_as_percent_of_the_mean_size": 24.2, "mean_absolute_difference_in_changes_between_members_as_percent_of_their_mean_size": 14.4}, "r²SCAN-D4 against ωB97M-V": {"on_each_member's_sign": {"agree": 31, "disagree": 1, "too_close_to_tell": 4}, "on_each_pair's_order": {"agree": 569, "disagree": 6, "too_close_to_tell": 55}, "mean_difference": 6.83, "mean_absolute_difference_as_percent_of_the_mean_size": 19.2, "mean_absolute_difference_in_changes_between_members_as_percent_of_their_mean_size": 14.5}}}, {"quantity": "the enthalpy of the fastest path's highest saddle over the free reactants at 298 K, in kJ/mol", "methods_and_checks": ["Single points in def2-TZVPD in PySCF, on ωB97X-D3(BJ) structures (or in a few cases ωB97X-V's) that the learned potential OrbMol-v2 proposed, with harmonic thermal terms. Each is one reaction of free molecules in the gas, which was listed by rule, and the pair may react faster in another way. Against measurements on small molecules, ωB97M-V missed three of our five marks. Its reaction enthalpies are off by 7 kJ/mol on average (8%) in 27 cases with no transition metal, which passed, and by 20 (24%) in 14 with one, which missed. Its 16 rates of abstraction are off threefold on average, which passed. Its 12 other rates are off twentyfold, and their changes between like cases by 106%, which missed. The worst are its only two of transition metals: Ti(NMe2)4 with NH3 is ten million times too slow, for no known reason, and Fe(CO)4 with H2, which changes spin, 20,000 times too fast. Its 20 activation energies are off by 7 kJ/mol (42%), which missed. In that order CCSD(T), which lacks that Ti case, is off by 6%, 16%, elevenfold, eightfold and 21%. Four more cases have no calculated rate. Nearly all the rates are of silanes and germanes, and none is of Mo, W, Ru, Rh or Ir, nor of an exchange between centres, a silylation, an addition to an oxo or a transfer of O."], "members": [{"member": "TaI5 + (CH3)2NNH2 → Ta(CH3N(CH3)NH)I4 + HI", "note": "Its own record has doubts.", "ωB97M-V": -10.5, "PW6B95-D3(BJ)": -7.4, "PBE0-D3(BJ)": -12.9, "r²SCAN-D4": -8.5}, {"member": "TaI5 + (CH3)3CNH2 → Ta((CH3)3CNH)I4 + HI", "ωB97M-V": 34.1, "PW6B95-D3(BJ)": 33.3, "PBE0-D3(BJ)": 31.3, "r²SCAN-D4": 37.3}, {"member": "TaI5 + Al(C2H5)3 → Ta(C2H5)I4 + Al(C2H5)2I", "note": "Its own record has doubts.", "ωB97M-V": -36.5, "PW6B95-D3(BJ)": -51.1, "PBE0-D3(BJ)": -43.9, "r²SCAN-D4": -22.6}, {"member": "TaI5 + Al(N(CH3)2)3 → Ta(N(CH3)2)I4 + Al(N(CH3)2)2I", "note": "Its own record has doubts.", "ωB97M-V": -85.6, "PW6B95-D3(BJ)": -86.5, "PBE0-D3(BJ)": -78.0, "r²SCAN-D4": -55.4}, {"member": "TaI5 + AlH3 → TaHI4 + AlH2I", "note": "Its own record has doubts.", "ωB97M-V": -104.5, "PW6B95-D3(BJ)": -113.8, "PBE0-D3(BJ)": -112.0, "r²SCAN-D4": -98.0}, {"member": "TaI5 + BCl3 → TaClI4 + BCl2I", "ωB97M-V": 13.2, "PW6B95-D3(BJ)": 8.9, "PBE0-D3(BJ)": 10.7, "r²SCAN-D4": 22.8}, {"member": "TaI5 + CH3CH(CH3)OH → Ta(CH3CH(CH3)O)I4 + HI", "note": "Its own record has doubts.", "ωB97M-V": -18.5, "PW6B95-D3(BJ)": -12.6, "PBE0-D3(BJ)": -14.6, "r²SCAN-D4": -19.3}, {"member": "TaI5 + CH3CH2OH → Ta(CH3CH2O)I4 + HI", "ωB97M-V": -13.2, "PW6B95-D3(BJ)": -7.3, "PBE0-D3(BJ)": -10.6, "r²SCAN-D4": -16.9}, {"member": "TaI5 + CH3OH → Ta(CH3O)I4 + HI", "ωB97M-V": -9.1, "PW6B95-D3(BJ)": -3.5, "PBE0-D3(BJ)": -6.1, "r²SCAN-D4": -13.5}, {"member": "TaI5 + CH3SH → Ta(CH3S)I4 + HI", "ωB97M-V": 21.0, "PW6B95-D3(BJ)": 7.8, "PBE0-D3(BJ)": 4.6, "r²SCAN-D4": 11.6}, {"member": "TaI5 + GeH4 → TaHI4 + GeH3I", "ωB97M-V": 69.9, "PW6B95-D3(BJ)": 62.3, "PBE0-D3(BJ)": 62.5, "r²SCAN-D4": 77.5}, {"member": "TaI5 + H2O2 → Ta(OOH)I4 + HI", "ωB97M-V": 16.5, "PW6B95-D3(BJ)": 18.8, "PBE0-D3(BJ)": 21.6, "r²SCAN-D4": 5.3}, {"member": "TaI5 + HBr → TaBrI4 + HI", "ωB97M-V": 14.8, "PW6B95-D3(BJ)": 2.1, "PBE0-D3(BJ)": -1.2, "r²SCAN-D4": 2.5}, {"member": "TaI5 + HCl → TaClI4 + HI", "ωB97M-V": 17.8, "PW6B95-D3(BJ)": 9.5, "PBE0-D3(BJ)": 5.2, "r²SCAN-D4": 4.7}, {"member": "TaI5 + HN(CH3)2 → Ta(N(CH3)2)I4 + HI", "note": "Its own record has doubts.", "ωB97M-V": 14.8, "PW6B95-D3(BJ)": 18.3, "PBE0-D3(BJ)": 12.1, "r²SCAN-D4": 11.8}, {"member": "TaI5 + N2H4 → Ta(NH2NH)I4 + HI", "note": "Its own record has doubts.", "ωB97M-V": -50.2, "PW6B95-D3(BJ)": -44.8, "PBE0-D3(BJ)": -51.6, "r²SCAN-D4": -48.5}, {"member": "TaI5 + PH3 → Ta(PH2)I4 + HI", "ωB97M-V": 68.6, "PW6B95-D3(BJ)": 56.7, "PBE0-D3(BJ)": 52.2, "r²SCAN-D4": 62.3}, {"member": "TaI5 + Si2Cl6 → Ta(SiCl3)I4 + SiCl3I", "note": "Its own record has doubts.", "ωB97M-V": 176.4, "PW6B95-D3(BJ)": 147.5, "PBE0-D3(BJ)": 163.7, "r²SCAN-D4": 191.3}, {"member": "TaI5 + Si2H6 → TaHI4 + SiH3SiH2I", "ωB97M-V": 56.2, "PW6B95-D3(BJ)": 46.9, "PBE0-D3(BJ)": 46.6, "r²SCAN-D4": 64.9}, {"member": "TaI5 + SiCl4 → TaClI4 + SiCl3I", "ωB97M-V": 93.2, "PW6B95-D3(BJ)": 77.0, "PBE0-D3(BJ)": 81.8, "r²SCAN-D4": 100.1}, {"member": "TaI5 + SiH(CH3)3 → TaHI4 + SiI(CH3)3", "ωB97M-V": 34.2, "PW6B95-D3(BJ)": 31.9, "PBE0-D3(BJ)": 30.2, "r²SCAN-D4": 49.8}, {"member": "TaI5 + SiH2Cl2 → Ta(SiHCl2)I4 + HI", "note": "Its own record has doubts.", "ωB97M-V": 106.4, "PW6B95-D3(BJ)": 87.0, "PBE0-D3(BJ)": 86.2, "r²SCAN-D4": 103.9}, {"member": "TaI5 + SiH2Cl2 → TaClI4 + SiH2ClI", "ωB97M-V": 66.3, "PW6B95-D3(BJ)": 53.1, "PBE0-D3(BJ)": 57.0, "r²SCAN-D4": 72.0}, {"member": "TaI5 + SiH2Cl2 → TaHI4 + SiHCl2I", "ωB97M-V": 63.2, "PW6B95-D3(BJ)": 48.5, "PBE0-D3(BJ)": 48.9, "r²SCAN-D4": 66.3}, {"member": "TaI5 + SiH3N(CH3)2 → Ta(N(CH3)2)I4 + SiH3I", "ωB97M-V": 30.2, "PW6B95-D3(BJ)": 20.8, "PBE0-D3(BJ)": 29.6, "r²SCAN-D4": 49.2}, {"member": "TaI5 + SiH4 → Ta(SiH3)I4 + HI", "ωB97M-V": 104.2, "PW6B95-D3(BJ)": 98.7, "PBE0-D3(BJ)": 90.8, "r²SCAN-D4": 104.6}, {"member": "TaI5 + SiHCl3 → Ta(SiCl3)I4 + HI", "note": "Its own record has doubts.", "ωB97M-V": 113.6, "PW6B95-D3(BJ)": 95.1, "PBE0-D3(BJ)": 93.9, "r²SCAN-D4": 113.3}, {"member": "TaI5 + TiCl4 → TaClI4 + TiCl3I", "note": "Its own record has doubts.", "ωB97M-V": -16.0, "PW6B95-D3(BJ)": -24.3, "PBE0-D3(BJ)": -20.9, "r²SCAN-D4": 1.3}], "agreement": {"margin": 4.0, "all methods": {"on_each_member's_sign": {"agree": 25, "disagree": 0, "too_close_to_tell": 3}, "on_each_pair's_order": {"agree": 335, "disagree": 14, "too_close_to_tell": 29}}, "PW6B95-D3(BJ) against ωB97M-V": {"on_each_member's_sign": {"agree": 26, "disagree": 0, "too_close_to_tell": 2}, "on_each_pair's_order": {"agree": 346, "disagree": 3, "too_close_to_tell": 29}, "mean_difference": -7.06, "mean_absolute_difference_as_percent_of_the_mean_size": 17.9, "mean_absolute_difference_in_changes_between_members_as_percent_of_their_mean_size": 14.8}, "PBE0-D3(BJ) against ωB97M-V": {"on_each_member's_sign": {"agree": 27, "disagree": 0, "too_close_to_tell": 1}, "on_each_pair's_order": {"agree": 347, "disagree": 4, "too_close_to_tell": 27}, "mean_difference": -6.91, "mean_absolute_difference_as_percent_of_the_mean_size": 16.3, "mean_absolute_difference_in_changes_between_members_as_percent_of_their_mean_size": 12.9}, "r²SCAN-D4 against ωB97M-V": {"on_each_member's_sign": {"agree": 26, "disagree": 0, "too_close_to_tell": 2}, "on_each_pair's_order": {"agree": 341, "disagree": 4, "too_close_to_tell": 33}, "mean_difference": 3.55, "mean_absolute_difference_as_percent_of_the_mean_size": 16.0, "mean_absolute_difference_in_changes_between_members_as_percent_of_their_mean_size": 16.9}}}]}